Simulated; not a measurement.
{"series": "The wires of OsSi (CsCl type) along [100]", "what_changes": "the diameter, and with it the cross-section's shape and any surplus element", "about": "These values are gathered from the members' own records, and the series may have further members that aren't given here. A pair of members is compared in the methods that have both. The methods disagree on it if two put it in opposite orders, each by more than any stated margin, and it's otherwise too close to tell if one is within that margin. Signs are counted likewise. A percentage is null where the mean size is within the margin. Agreement between methods doesn't show that they're right.", "quantities": [{"quantity": "the ballistic conductance per area along [100], in 1/(fΩ m²)", "methods_and_checks": ["Plane-wave DFT in VASP, for perfect, free-standing cuts through the crystal, relaxed in r²SCAN in their shortest repeat, and scaled to each other method's lattice. PBEsol+SOC has spin–orbit coupling. Sizes are nominal. The ballistic conductance counts the open channels at 300 K, and isn't a resistivity. It hasn't been checked against measurements."], "members": [{"member": "0.47 nm, of Os2Si2", "note": "It has moments in r²SCAN, unlike the bulk in these runs. r²SCAN tends to overestimate a metal's moments, so they may be too large or spurious. Only r²SCAN's values are of a state with spin, as the other methods' final runs have none, which is part of their spread. In r²SCAN two starts ended in different states of the spins, and this is the lowest that we found.", "r²SCAN": 1.44, "PBEsol": 1.72, "RPBE": 1.73, "PBEsol+SOC": 1.49}, {"member": "0.57 nm, of Os3Si3", "note": "It has moments in r²SCAN, unlike the bulk in these runs. r²SCAN tends to overestimate a metal's moments, so they may be too large or spurious. The methods differ by over half on the largest moment, which is part of their spread. Its moments gain only 11 meV, on few k-points, and weren't checked on denser ones, which removed some such gains in other wires. PBEsol's state has some spin, which PBEsol+SOC leaves out, so their difference needn't have the size, or even the sign, of spin–orbit coupling's own effect. In PBEsol and RPBE the conductance changes by over half within 0.1 eV of the chemical potential, so a small error in the levels would move it much.", "r²SCAN": 0.922, "PBEsol": 0.97, "RPBE": 0.939, "PBEsol+SOC": 0.867}, {"member": "0.81 nm, of Os6Si6", "note": "It has moments in r²SCAN, unlike the bulk in these runs. r²SCAN tends to overestimate a metal's moments, so they may be too large or spurious. The methods differ by over half on the largest moment, which is part of their spread. Its moments gain only 4 meV, on few k-points, and weren't checked on denser ones, which removed some such gains in other wires.", "r²SCAN": 0.974, "PBEsol": 0.96, "RPBE": 0.909, "PBEsol+SOC": 0.592}, {"member": "0.94 nm, of Os8Si8", "note": "It has moments in r²SCAN, unlike the bulk in these runs. r²SCAN tends to overestimate a metal's moments, so they may be too large or spurious. The methods differ by over half on the largest moment, which is part of their spread. Its moments gain only 8 meV, on few k-points, and weren't checked on denser ones, which removed some such gains in other wires.", "r²SCAN": 0.894, "PBEsol": 0.978, "RPBE": 0.982, "PBEsol+SOC": 0.839}, {"member": "1.15 nm, of Os12Si12", "note": "It has moments in r²SCAN, unlike the bulk in these runs. r²SCAN tends to overestimate a metal's moments, so they may be too large or spurious. Only r²SCAN's values are of a state with spin, as the other methods' final runs have none, which is part of their spread. In r²SCAN two starts ended in different states of the spins, and this is the lowest that we found. ", "r²SCAN": 0.814, "PBEsol": 0.876, "RPBE": 0.835, "PBEsol+SOC": 0.784}, {"member": "1.52 nm, of Os21Si21", "r²SCAN": 0.613, "PBEsol": 0.647, "RPBE": 0.61, "PBEsol+SOC": 0.593}], "agreement": {"margin": 0.01, "all methods": {"on_each_member's_sign": {"agree": 6, "disagree": 0}, "on_each_pair's_order": {"agree": 10, "disagree": 4, "too_close_to_tell": 1}}, "PBEsol against r²SCAN": {"on_each_member's_sign": {"agree": 6, "disagree": 0}, "on_each_pair's_order": {"agree": 12, "disagree": 1, "too_close_to_tell": 2}, "mean_difference": 0.0823, "mean_absolute_difference_as_percent_of_the_mean_size": 9.2, "mean_absolute_difference_in_changes_between_members_as_percent_of_their_mean_size": 35.2}, "RPBE against r²SCAN": {"on_each_member's_sign": {"agree": 6, "disagree": 0}, "on_each_pair's_order": {"agree": 12, "disagree": 3}, "mean_difference": 0.058, "mean_absolute_difference_as_percent_of_the_mean_size": 8.6, "mean_absolute_difference_in_changes_between_members_as_percent_of_their_mean_size": 44.2}, "PBEsol+SOC against r²SCAN": {"on_each_member's_sign": {"agree": 6, "disagree": 0}, "on_each_pair's_order": {"agree": 11, "disagree": 3, "too_close_to_tell": 1}, "mean_difference": -0.082, "mean_absolute_difference_as_percent_of_the_mean_size": 10.5, "mean_absolute_difference_in_changes_between_members_as_percent_of_their_mean_size": 49.3}}}, {"quantity": "the excess energy over the bulk and any surplus element, for the nominal surface, in J/m²", "methods_and_checks": ["Plane-wave DFT in VASP, for perfect, free-standing cuts through the crystal, relaxed in r²SCAN in their shortest repeat, and scaled to each other method's lattice. PBEsol+SOC has spin–orbit coupling. Sizes are nominal. The ballistic conductance counts the open channels at 300 K, and isn't a resistivity. It hasn't been checked against measurements."], "members": [{"member": "0.47 nm, of Os2Si2", "note": "It has moments in r²SCAN, unlike the bulk in these runs. r²SCAN tends to overestimate a metal's moments, so they may be too large or spurious. Only r²SCAN's values are of a state with spin, as the other methods' final runs have none, which is part of their spread. In r²SCAN two starts ended in different states of the spins, and this is the lowest that we found.", "r²SCAN": 2.91, "PBEsol": 3.1, "RPBE": 2.49}, {"member": "0.57 nm, of Os3Si3", "note": "It has moments in r²SCAN, unlike the bulk in these runs. r²SCAN tends to overestimate a metal's moments, so they may be too large or spurious. The methods differ by over half on the largest moment, which is part of their spread. Its moments gain only 11 meV, on few k-points, and weren't checked on denser ones, which removed some such gains in other wires. PBEsol's state has some spin, which PBEsol+SOC leaves out, so their difference needn't have the size, or even the sign, of spin–orbit coupling's own effect. In PBEsol and RPBE the conductance changes by over half within 0.1 eV of the chemical potential, so a small error in the levels would move it much.", "r²SCAN": 2.74, "PBEsol": 2.95, "RPBE": 2.33}, {"member": "0.81 nm, of Os6Si6", "note": "It has moments in r²SCAN, unlike the bulk in these runs. r²SCAN tends to overestimate a metal's moments, so they may be too large or spurious. The methods differ by over half on the largest moment, which is part of their spread. Its moments gain only 4 meV, on few k-points, and weren't checked on denser ones, which removed some such gains in other wires.", "r²SCAN": 2.52, "PBEsol": 2.72, "RPBE": 2.14}, {"member": "0.94 nm, of Os8Si8", "note": "It has moments in r²SCAN, unlike the bulk in these runs. r²SCAN tends to overestimate a metal's moments, so they may be too large or spurious. The methods differ by over half on the largest moment, which is part of their spread. Its moments gain only 8 meV, on few k-points, and weren't checked on denser ones, which removed some such gains in other wires.", "r²SCAN": 2.45, "PBEsol": 2.65, "RPBE": 2.08}, {"member": "1.15 nm, of Os12Si12", "note": "It has moments in r²SCAN, unlike the bulk in these runs. r²SCAN tends to overestimate a metal's moments, so they may be too large or spurious. Only r²SCAN's values are of a state with spin, as the other methods' final runs have none, which is part of their spread. In r²SCAN two starts ended in different states of the spins, and this is the lowest that we found. ", "r²SCAN": 2.46, "PBEsol": 2.65, "RPBE": 2.09}, {"member": "1.52 nm, of Os21Si21", "r²SCAN": 2.57, "PBEsol": 2.77, "RPBE": 2.19}], "agreement": {"margin": 0.03, "all methods": {"on_each_member's_sign": {"agree": 6, "disagree": 0}, "on_each_pair's_order": {"agree": 14, "disagree": 0, "too_close_to_tell": 1}}, "PBEsol against r²SCAN": {"on_each_member's_sign": {"agree": 6, "disagree": 0}, "on_each_pair's_order": {"agree": 14, "disagree": 0, "too_close_to_tell": 1}, "mean_difference": 0.198, "mean_absolute_difference_as_percent_of_the_mean_size": 7.6, "mean_absolute_difference_in_changes_between_members_as_percent_of_their_mean_size": 4.1}, "RPBE against r²SCAN": {"on_each_member's_sign": {"agree": 6, "disagree": 0}, "on_each_pair's_order": {"agree": 14, "disagree": 0, "too_close_to_tell": 1}, "mean_difference": -0.388, "mean_absolute_difference_as_percent_of_the_mean_size": 14.9, "mean_absolute_difference_in_changes_between_members_as_percent_of_their_mean_size": 11.6}}}]}